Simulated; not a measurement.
{"material": "P6₃/mmc Zn(0001) on P4₃2₁2 ZnP₂(001)", "family": "metals on semiconductors and insulators", "design": {"substrate": "ZnP2", "film": "Zn", "fit": 1}, "method": "One abrupt interface between two stoichiometric slabs in vacuum, at 0 K, with the film strained to the substrate. Indices are on the axes of each space group's standard setting. Each crystal was relaxed beforehand in r²SCAN+rVV10 in VASP. The learned potential PET-MAD ranked its faces and endings, and with D3 chose the arrangement, and but for magnetic metals and some other magnets set the film's thinning and inner displacements and each slab's far face, which DFT holds as they are. r²SCAN+rVV10 in our DFT code (PAW, 480 eV, dipole correction) relaxed up to 6 Å on each side of the interface, and the same atoms of each slab alone, for up to three pairs of endings. The values are those of the pair with the highest work of separation less the cost of its two cuts, which is the potential's less what the bare slabs gain in DFT. Band edges are those of the unstrained bulk crystals in HSE06, plus any spin–orbit shift from r²SCAN in VASP, lined up by the atoms' potentials in each slab's middle, and followed to the interface along any field there.", "check_against_measurements": {"summary": "The barriers were compared with published measurements on 249 pairs, whatever face was measured and with a pair's two barriers related by its measured gap, and were 0.45 eV off for electrons and 0.53 for holes (root mean square), with the largest misses on wide gaps. Their differences between two substrates under one metal beat predicting none, though for electrons only narrowly without the gaps of over 5 eV, but those between two metals on one substrate didn't: they were 0.44 eV off against 0.38, though 70% of those measured at 0.2 eV or more had the right sign. The works were compared with those of 62 pairs, mostly from liquid drops on ceramics or glass and then raised by 28% (the median by which the solid metals' calculated surface energies exceed their liquids' measured surface tensions), and were 0.76 J/m² too high on average, most of all on nitrides, SiC and diamond, and their differences were worse than predicting none (1.04 against 0.54 J/m²). The dipole is unchecked. Where two metals' barriers were calculated to differ by 0.65 eV or more, the measured difference was typically a third of that, so a ranking of metals is the calculation's, and may not hold in real contacts. The 25 electron barriers that were calculated at 0.6 eV or less, with 1.5 eV or more for holes, were 0.5 eV too low on average. About a fifth of the library was added after this comparison: most of its magnets, ordered alloys and semimetals, every crystal of over 24 atoms, and those with Pr, Nd or a noble gas. Eleven electron barriers with those metals, seven of them Cr's, were then 0.77 eV off, or 0.43 without Cr on BN, which was 2.2 eV too low. Three more were stopped unfinished.", "properties": {"electron barrier": {"bar": "missed, with an error in a change of substrate of 0.63 eV, against a bar of 0.40 and 1.31 for predicting no change", "least_change_taken_as_resolved": "0.65 eV"}, "hole barrier": {"bar": "missed, with an error in a change of substrate of 0.80 eV, against a bar of 0.40 and 1.71 for predicting no change", "least_change_taken_as_resolved": "0.8 eV"}}, "failed": {"a barrier's change between two metals on one substrate": "an error of 0.44 eV, against a bar of 0.40 and 0.38 for predicting no change", "work of separation": "an error in a change of 1.04 J/m², against a bar of 0.45 and 0.54 for predicting no change"}}, "warnings": ["Nothing tests how far the two crystals would react in time, or whether this interface could be grown. Other faces, endings or oxygen contents can give very different values."], "caution": "Some of these results are doubtful; see the notes after them.", "substrate": {"formula": "ZnP2", "space_group": "P4_32_12", "lattice_lengths_A": [5.037, 5.037, 18.366], "face": "(001)", "cells_in_the_ending": 1, "outer_planes_before_relaxing": "ZnP, P₂ at 1.4 Å, ZnP at 2.7 Å", "on_the_relaxed_bare_face": "each element's outermost atom lies at a depth of 0.0 Å for P and 0.4 Å for Zn", "hse06_gap_eV": 2.12, "r2scan_rvv10_gap_without_spin_orbit_coupling_eV": 1.59, "spin_orbit_coupling_included": true, "bare_ionisation_energy_eV": 5.4, "bare_electron_affinity_eV": 3.27}, "film": {"formula": "Zn", "space_group": "P6_3/mmc", "lattice_lengths_A": [2.628, 2.628, 4.727], "face": "(0001)", "cells_in_the_ending": 1, "outer_planes_before_relaxing": "Zn, Zn at 2.4 Å", "note": "The lattice lengths are the unstrained crystal's, and the bare levels the strained film's.", "bare_work_function_eV": 4.24}, "fit": "17 cells of Zn(0001) on 4 of ZnP₂(001), with [5-4-10] along [110], in 101.5 Å² and 181 atoms; the film is strained by +3.0% and −3.1% in the plane and +0.4% along its normal", "values": {"electron_barrier_eV": 0.92, "hole_barrier_eV": 1.21, "work_of_separation_J_per_m2": 0.79, "shortest_distance_across_A": 2.37, "interface_dipole_eV": 0.05}, "standard_errors": {}, "definitions": {"electron_barrier_eV": "The substrate's conduction edge less the Fermi level.", "hole_barrier_eV": "The Fermi level less the substrate's valence edge.", "work_of_separation_J_per_m2": "The energy to part the interface into two relaxed slabs, with the film still strained.", "shortest_distance_across_A": "The shortest distance between an atom of the substrate and one of the film.", "interface_dipole_eV": "How far joining raises the film's levels against the substrate's, from where a common vacuum level puts them."}, "search": ["the learned potential PET-MAD, with D3's dispersion, relaxed 32 placings, and has a work of separation of 1.03 J/m² for this one", "ZnP₂ ends, before relaxing and in one cell of its face, in ZnP, P₂ at 1.4 Å, ZnP at 2.7 Å", "Zn ends, before relaxing and in one cell of its face, in Zn, Zn at 2.4 Å"], "other_endings": [], "bonding": "shortest distance across 2.37 Å (Zn–P, the film's atom first); contacts within 1.17 times their covalent radii and 0.7 Å of both atoms' shortest: Zn–P 4.9 per nm² at 2.37–2.67 Å, Zn–Zn 8.9 per nm² at 2.65–2.82 Å", "structure": {"cell_A": [[5.037, 5.037, 0.0], [-10.073, 10.073, 0.0], [0.0, 0.0, 43.2]], "symbols": "Zn P P P P Zn Zn P P P P Zn Zn P P P P Zn Zn P P P P Zn Zn P P P P Zn Zn P P P P Zn Zn P P P P Zn Zn P P P P Zn Zn P P P P Zn Zn P P P P Zn Zn P P P P Zn Zn P P P P Zn Zn P P P P Zn Zn P P P P Zn Zn P P P P Zn Zn P P P P Zn Zn Zn Zn Zn Zn Zn Zn Zn Zn Zn Zn Zn Zn Zn Zn Zn Zn Zn Zn Zn Zn Zn Zn Zn Zn Zn Zn Zn Zn Zn Zn Zn Zn Zn Zn Zn Zn Zn Zn Zn Zn Zn Zn Zn Zn Zn Zn Zn Zn Zn Zn Zn Zn Zn Zn Zn Zn Zn Zn Zn Zn Zn Zn Zn Zn Zn Zn Zn Zn Zn Zn Zn Zn Zn Zn Zn Zn Zn Zn Zn Zn Zn Zn Zn Zn", "substrate_atoms": 96, "positions_from_the_learned_potential_A": [[-3.0, 9.44, 7.98], [-1.41, 6.05, 7.57], [-2.4, 7.43, 8.92], [-5.0, 5.07, 8.97], [-4.07, 6.63, 10.16], [-0.7, 8.3, 10.31], [-3.29, 5.72, 12.16], [-1.61, 9.07, 12.32], [-0.04, 9.98, 13.51], [-2.48, 7.46, 13.55], [-0.91, 6.56, 14.74], [-4.26, 8.24, 14.9], [-1.84, 5.81, 16.76], [-3.52, 9.16, 16.91], [-2.61, 7.6, 18.1], [-0.1, 10.03, 18.14], [-0.98, 8.46, 19.33], [-4.35, 6.78, 19.47], [-1.72, 9.39, 21.34], [-3.44, 6.01, 21.47], [-5.01, 5.16, 22.7], [-2.53, 7.62, 22.67], [-4.01, 8.63, 23.87], [-0.85, 6.83, 24.16], [-8.04, 9.44, 7.98], [-1.41, 11.08, 7.57], [-2.4, 12.47, 8.92], [-5.0, 10.11, 8.97], [-4.07, 11.66, 10.16], [-5.73, 8.3, 10.31], [-3.29, 10.75, 12.16], [-6.64, 9.07, 12.32], [-5.08, 9.98, 13.51], [-2.48, 12.5, 13.55], [-5.95, 6.56, 14.74], [-4.26, 13.27, 14.9], [-1.84, 10.85, 16.76], [-8.55, 9.16, 16.91], [-2.61, 12.63, 18.1], [-5.13, 10.03, 18.14], [-6.03, 8.46, 19.33], [-4.35, 11.82, 19.48], [-6.8, 9.37, 21.34], [-3.41, 11.07, 21.47], [-4.99, 10.16, 22.63], [-7.59, 7.65, 22.74], [-4.22, 13.51, 23.83], [-5.81, 6.89, 24.15], [2.03, 4.4, 7.98], [-6.44, 11.08, 7.57], [-7.44, 12.47, 8.92], [0.03, 0.04, 8.97], [0.97, 1.59, 10.16], [-5.73, 13.34, 10.31], [-8.33, 10.75, 12.16], [3.43, 4.04, 12.32], [-5.08, 15.01, 13.51], [-7.51, 12.5, 13.55], [-5.95, 11.59, 14.74], [0.77, 3.2, 14.9], [-6.87, 10.85, 16.76], [1.52, 4.12, 16.91], [2.42, 2.56, 18.1], [4.94, 5.0, 18.14], [-6.03, 13.49, 19.33], [0.69, 1.73, 19.48], [3.23, 4.3, 21.34], [-8.51, 11.02, 21.48], [-0.03, 0.05, 22.66], [2.43, 2.55, 22.72], [0.82, 3.43, 23.86], [-5.88, 11.79, 24.12], [-3.0, 4.4, 7.98], [3.63, 6.05, 7.57], [2.63, 7.43, 8.92], [0.03, 5.07, 8.97], [0.97, 6.63, 10.16], [-0.7, 3.27, 10.31], [1.74, 5.72, 12.16], [-1.61, 4.04, 12.32], [-0.04, 4.94, 13.51], [2.56, 7.46, 13.55], [-0.91, 1.52, 14.74], [0.77, 8.24, 14.9], [3.2, 5.81, 16.76], [-3.52, 4.12, 16.91], [2.42, 7.6, 18.1], [-0.1, 5.0, 18.14], [-0.99, 3.42, 19.33], [0.68, 6.77, 19.47], [-1.78, 4.32, 21.34], [1.54, 5.97, 21.47], [-0.03, 5.11, 22.7], [2.44, 7.59, 22.68], [0.9, 8.54, 23.88], [-0.88, 1.73, 24.12], [1.69, 6.64, 35.63], [3.18, 6.53, 33.25], [1.71, 6.66, 30.95], [3.17, 6.53, 28.72], [1.7, 6.62, 26.4], [-3.05, 4.27, 35.63], [-1.56, 4.16, 33.25], [-3.03, 4.29, 30.95], [-1.59, 4.19, 28.69], [-2.97, 4.3, 25.81], [-0.68, 5.46, 35.63], [0.81, 5.35, 33.25], [-0.66, 5.47, 30.95], [0.8, 5.35, 28.69], [-0.64, 5.4, 26.37], [-5.12, 5.76, 35.63], [-3.64, 5.64, 33.25], [-5.1, 5.77, 30.95], [-3.64, 5.65, 28.71], [-5.13, 5.66, 26.41], [-2.75, 6.94, 35.63], [-1.27, 6.83, 33.25], [-2.73, 6.95, 30.95], [-1.29, 6.83, 28.69], [-2.77, 6.81, 26.3], [-0.38, 8.13, 35.63], [1.1, 8.01, 33.25], [-0.36, 8.14, 30.95], [1.12, 8.06, 28.49], [-0.52, 8.14, 26.41], [-7.2, 7.24, 35.63], [-5.71, 7.13, 33.25], [-7.18, 7.25, 30.95], [-5.72, 7.1, 28.67], [-2.2, 12.19, 26.35], [-4.82, 8.42, 35.63], [-3.34, 8.31, 33.25], [-4.81, 8.43, 30.95], [-3.32, 8.34, 28.36], [-4.91, 8.35, 26.26], [-2.45, 9.61, 35.63], [-0.97, 9.5, 33.25], [-2.44, 9.62, 30.95], [-0.99, 9.49, 28.69], [-2.49, 9.64, 25.64], [-4.23, 13.75, 35.63], [-7.78, 8.61, 33.25], [-4.21, 13.77, 30.95], [-7.77, 8.61, 28.55], [-4.04, 13.95, 26.15], [-6.9, 9.9, 35.63], [-5.41, 9.79, 33.25], [-6.88, 9.92, 30.95], [-5.4, 9.76, 28.64], [-6.8, 10.05, 26.2], [-4.53, 11.09, 35.63], [-3.04, 10.98, 33.25], [-4.51, 11.1, 30.95], [-3.04, 10.94, 28.7], [-4.49, 11.1, 26.43], [3.77, 5.16, 35.63], [-9.86, 10.09, 33.25], [3.78, 5.18, 30.95], [-9.85, 10.07, 28.65], [3.85, 5.22, 26.3], [1.1, 1.31, 35.63], [-7.49, 11.27, 33.25], [1.12, 1.32, 30.95], [-7.47, 11.27, 28.72], [1.15, 1.4, 26.43], [-6.6, 12.57, 35.63], [-5.12, 12.46, 33.25], [-6.58, 12.58, 30.95], [-5.1, 12.47, 28.67], [-6.55, 12.66, 26.47], [-0.97, 2.79, 35.63], [0.51, 2.68, 33.25], [-0.96, 2.81, 30.95], [0.53, 2.72, 28.64], [-1.02, 2.83, 26.49], [1.4, 3.98, 35.63], [2.88, 3.87, 33.25], [1.41, 3.99, 30.95], [2.87, 3.9, 28.66], [1.57, 4.11, 25.99]], "relaxed_positions_A": [[-3.0, 9.44, 7.98], [-1.41, 6.05, 7.57], [-2.4, 7.43, 8.92], [-5.0, 5.07, 8.97], [-4.07, 6.63, 10.16], [-0.7, 8.3, 10.31], [-3.29, 5.72, 12.16], [-1.61, 9.07, 12.32], [-0.04, 9.98, 13.51], [-2.48, 7.46, 13.55], [-0.91, 6.56, 14.74], [-4.26, 8.24, 14.9], [-1.84, 5.81, 16.76], [-3.52, 9.16, 16.91], [-2.61, 7.6, 18.1], [-0.1, 10.03, 18.14], [-0.99, 8.47, 19.34], [-4.35, 6.78, 19.48], [-1.71, 9.4, 21.36], [-3.43, 6.03, 21.48], [-5.0, 5.17, 22.73], [-2.5, 7.61, 22.7], [-3.97, 8.66, 23.88], [-0.77, 6.86, 24.17], [-8.04, 9.44, 7.98], [-1.41, 11.08, 7.57], [-2.4, 12.47, 8.92], [-5.0, 10.11, 8.97], [-4.07, 11.66, 10.16], [-5.73, 8.3, 10.31], [-3.29, 10.75, 12.16], [-6.64, 9.07, 12.32], [-5.08, 9.98, 13.51], [-2.48, 12.5, 13.55], [-5.95, 6.56, 14.74], [-4.26, 13.27, 14.9], [-1.84, 10.85, 16.76], [-8.55, 9.16, 16.91], [-2.61, 12.63, 18.1], [-5.13, 10.03, 18.14], [-6.03, 8.46, 19.34], [-4.35, 11.82, 19.48], [-6.79, 9.38, 21.34], [-3.39, 11.09, 21.48], [-4.97, 10.16, 22.65], [-7.57, 7.65, 22.76], [-4.2, 13.52, 23.83], [-5.75, 6.94, 24.18], [2.03, 4.4, 7.98], [-6.44, 11.08, 7.57], [-7.44, 12.47, 8.92], [0.03, 0.04, 8.97], [0.97, 1.59, 10.16], [-5.73, 13.34, 10.31], [-8.33, 10.75, 12.16], [3.43, 4.04, 12.32], [-5.08, 15.01, 13.51], [-7.51, 12.5, 13.55], [-5.95, 11.59, 14.74], [0.77, 3.2, 14.9], [-6.87, 10.85, 16.76], [1.52, 4.12, 16.91], [2.42, 2.56, 18.1], [4.94, 5.0, 18.14], [-6.04, 13.5, 19.34], [0.68, 1.75, 19.47], [3.24, 4.32, 21.34], [-8.5, 11.03, 21.47], [-0.01, 0.06, 22.66], [2.46, 2.56, 22.72], [0.86, 3.45, 23.87], [-5.85, 11.81, 24.1], [-3.0, 4.4, 7.98], [3.63, 6.05, 7.57], [2.63, 7.43, 8.92], [0.03, 5.07, 8.97], [0.97, 6.63, 10.16], [-0.7, 3.27, 10.31], [1.74, 5.72, 12.16], [-1.61, 4.04, 12.32], [-0.04, 4.94, 13.51], [2.56, 7.46, 13.55], [-0.91, 1.52, 14.74], [0.77, 8.24, 14.9], [3.2, 5.81, 16.76], [-3.52, 4.12, 16.91], [2.42, 7.6, 18.1], [-0.1, 5.0, 18.14], [-1.0, 3.43, 19.34], [0.68, 6.78, 19.48], [-1.77, 4.33, 21.35], [1.55, 5.99, 21.49], [-0.01, 5.11, 22.72], [2.47, 7.59, 22.71], [0.95, 8.56, 23.89], [-0.81, 1.74, 24.13], [1.67, 6.63, 35.75], [3.15, 6.52, 33.37], [1.68, 6.65, 31.07], [3.17, 6.54, 28.81], [1.67, 6.61, 26.52], [-3.07, 4.26, 35.75], [-1.59, 4.15, 33.37], [-3.06, 4.28, 31.07], [-1.6, 4.18, 28.82], [-3.04, 4.26, 25.94], [-0.7, 5.45, 35.75], [0.78, 5.34, 33.37], [-0.69, 5.46, 31.07], [0.78, 5.36, 28.8], [-0.67, 5.4, 26.44], [-5.15, 5.74, 35.75], [-3.66, 5.63, 33.37], [-5.13, 5.76, 31.07], [-3.66, 5.64, 28.81], [-5.16, 5.66, 26.48], [-2.78, 6.93, 35.75], [-1.29, 6.82, 33.37], [-2.76, 6.94, 31.07], [-1.3, 6.83, 28.81], [-2.78, 6.82, 26.43], [-0.41, 8.11, 35.75], [1.08, 8.0, 33.37], [-0.39, 8.13, 31.07], [1.1, 8.06, 28.64], [-0.5, 8.13, 26.51], [-7.22, 7.23, 35.75], [-5.74, 7.11, 33.37], [-7.2, 7.24, 31.07], [-5.74, 7.11, 28.79], [-2.19, 12.19, 26.42], [-4.85, 8.41, 35.75], [-3.37, 8.3, 33.37], [-4.83, 8.42, 31.07], [-3.34, 8.33, 28.58], [-4.88, 8.36, 26.37], [-2.48, 9.6, 35.75], [-1.0, 9.48, 33.37], [-2.46, 9.61, 31.07], [-1.01, 9.49, 28.82], [-2.55, 9.56, 25.82], [-4.26, 13.74, 35.75], [-7.81, 8.6, 33.37], [-4.24, 13.76, 31.07], [-7.79, 8.61, 28.72], [-4.12, 13.88, 26.18], [-6.93, 9.89, 35.75], [-5.44, 9.78, 33.37], [-6.91, 9.9, 31.07], [-5.42, 9.78, 28.76], [-6.85, 9.97, 26.39], [-4.56, 11.08, 35.75], [-3.07, 10.97, 33.37], [-4.54, 11.09, 31.07], [-3.05, 10.96, 28.79], [-4.52, 11.09, 26.48], [3.74, 5.15, 35.75], [-9.89, 10.08, 33.37], [3.76, 5.16, 31.07], [-9.87, 10.09, 28.76], [3.81, 5.2, 26.39], [1.07, 1.3, 35.75], [-7.51, 11.26, 33.37], [1.09, 1.31, 31.07], [-7.48, 11.28, 28.81], [1.11, 1.36, 26.51], [-6.63, 12.56, 35.75], [-5.14, 12.45, 33.37], [-6.61, 12.57, 31.07], [-5.12, 12.48, 28.77], [-6.58, 12.63, 26.5], [-1.0, 2.78, 35.75], [0.48, 2.67, 33.37], [-0.98, 2.79, 31.07], [0.51, 2.73, 28.72], [-1.03, 2.82, 26.55], [1.37, 3.97, 35.75], [2.85, 3.85, 33.37], [1.39, 3.98, 31.07], [2.86, 3.9, 28.8], [1.49, 4.06, 26.07]], "largest_force_eV_per_A": 0.028}, "notes_on_the_results": {"known_limit": "Against measurements of liquid metals on crystals with a gap, this method's works of separation did worse than predicting no change. They are those of ideal, clean faces, and can be many times the measured ones, above all on diamond, SiC and nitrides. "}, "run_times": ["structure search with the learned potential PET-MAD and D3 (181 atoms): 465 s on 16 vCPUs (AMD EPYC).", "r²SCAN+rVV10 potentials and edges of a bulk crystal in our DFT code (24 atoms): 7 s on 16 vCPUs (AMD EPYC).", "HSE06 band edges of a bulk crystal in our DFT code (24 atoms): 18 s on 60 vCPUs (AMD EPYC).", "r²SCAN+rVV10 relaxation of a slab in our DFT code, 3 runs (85 to 181 atoms): 55 to 569 s each on 16 vCPUs (Intel Xeon).", "r²SCAN+rVV10 single point of a slab in our DFT code (181 atoms): 184 s on 60 vCPUs (Intel Xeon).", "r²SCAN+rVV10 single point of a slab in our DFT code, 2 runs (85 to 96 atoms): 72 to 84 s each on 16 vCPUs (Intel Xeon)."]}